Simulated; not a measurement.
{"formula": "BiSb3", "space_group": "R-3m", "property": "orbital make-up of the electronic states", "method": {"name": "r²SCAN+rVV10, with Löwdin's projections of the states", "program": "our DFT code", "known_error": "In our tests on 61 crystals, our DFT code and VASP agreed within 0.05 eV on a centre and 1 point on a share nine times in ten, but another choice of orbitals often changes a share by 10 to 60% of itself, and typically moves a centre by 0.1 eV, or by 0.3 for an early metal's d and 0.7 for a metal's p."}, "notes": ["Our DFT code projects the states on free atoms' orbitals, made orthogonal by Löwdin's method, and our own script averages over energy, so counts and shares are approximate.", "A shell's centre is the mean energy of the middle 80% of its filled states, over all its element's atoms, and its marks are the means around their 10% and 90% points. Its count includes its share of the bonds, so a formally empty shell has one too.", "Energies are from the Fermi level, and states are counted down to −17 eV. A shell may have gaps between its marks, so its centre is a mean and needn't be a level. Weight in a distant band can pull a mark far out, and the centre too.", "Densities of states are of both spins, and are converged to about 5%, except beside narrow peaks and in dips. Those at the Fermi level are averaged over about 0.1 eV, so beside a steep edge they take in its tail.", "The rest of the states lies in shells that aren't named, such as most elements' outer s, or in no orbital, as between the atoms.", "These states are calculated without spin–orbit coupling, which would split Bi 6p and Sb 5p."], "structure": {"cell": {"a": 8.758, "c": 11.638}, "sites": [["Bi", "6c", 0, 0, 0.2353], ["Sb", "18h", 0.1639, 0.8361, 0.5648]], "relaxed_in": "r²SCAN+rVV10", "starting_structure": "a guess, made by putting other elements into another crystal's structure, and relaxing or resizing it with learned potentials"}, "values": {"filled_shells": {"Bi 6s": {"electrons_per_atom": 1.9, "centre_eV": -11.26, "lower_mark_eV": -12.7, "upper_mark_eV": -5.7}, "Bi 6p": {"electrons_per_atom": 3.0, "centre_eV": -3.36, "lower_mark_eV": -8.2, "upper_mark_eV": -1.2}, "Sb 5s": {"electrons_per_atom": 1.8, "centre_eV": -9.36, "lower_mark_eV": -11.9, "upper_mark_eV": -4.4}, "Sb 5p": {"electrons_per_atom": 3.2, "centre_eV": -3.17, "lower_mark_eV": -7.8, "upper_mark_eV": -1.2}}, "states_at_the_fermi_level_per_eV_per_atom": 0.075, "mean_states_per_eV_per_atom_in_ranges_from_the_fermi_level": {"−1.5 to 0 eV": 0.36, "−0.3 to 0 eV": 0.095, "0 to 0.3 eV": 0.083, "0 to 1.5 eV": 0.51}, "shares_at_the_fermi_level_percent": {"Sb 5p": 51, "Bi 6p": 30, "Sb 5s": 12, "Bi 6s": 4, "the rest": 3}, "states_at_the_fermi_level_per_eV_per_atom_of_its_element": {"Bi 6s": 0.012, "Bi 6p": 0.09, "Sb 5s": 0.012, "Sb 5p": 0.051}}, "ground_state": {"method": "r²SCAN+rVV10", "program": "our DFT code", "energy_above_hull_meV_per_atom": 7, "magnetic_order": "none"}, "notes_on_the_results": {"notes": ["Within 1.5 eV of the Fermi level the density of states, per eV and atom and averaged over about 0.1 eV, is highest (0.73) at +1.00 eV. Within 1.5 eV of the Fermi level it is lowest (0.045) at +0.05 eV.", "The remaining notes are on the crystal's structure and ground state.", "Spin–orbit coupling takes the ground state's density of states at the Fermi level from 0.08 to 0.10 per eV per atom."]}, "run_times": {"this_property": ["Our DFT code, r²SCAN+rVV10 single point with density of states (8 atoms, 6×6×6 k-mesh, 11×11×11 k-mesh for the density of states): 21 s on 16 vCPUs (AMD EPYC)."]}}